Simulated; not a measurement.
{"film": "amorphous In–Zn oxide (In:Zn = 1:3)", "defect": "an added N₂ molecule", "series": "N₂ molecules in amorphous In–Zn oxide (In:Zn = 1:3), from site to site", "method": "Plane-wave PAW DFT in our DFT code, at the one k-point (¼, ¼, ¼) and at the film's own fixed lattice. r²SCAN found the structures, with the middle of a smooth cutoff at 330 eV in the searches and then at 540 eV. HSE06, DD-PBE0 and HISS are single points at those structures, at 510 eV. DD-PBE0 has 1/ε∞ = 0.252 of exact exchange, by the film's calculated ε∞, and HISS is a double range-separated hybrid. An even number of electrons was relaxed without spin, and then tested for a lower magnetic state in r²SCAN, but not in the hybrids. \"HSE06, relaxed\" is no single point, but has each structure converged again in HSE06. At each charge DFT relaxed starting structures about the site. Where a first round of those gave a form of the wanted sort, with an even number of electrons, a learned potential proposed more. The lowest form of that sort was taken, which needn't be the lowest in the cell. Where hops were searched, it then settled, step by step, into any lower minimum that it reaches with its charge kept, either over less than 0.2 eV or, if that minimum is no hop away, by a way no higher than its lowest hop. The film wasn't annealed about it. Only whole, neutral N₂ was searched. The first starts lay within about 3.5 Å of the chosen O, and were followed wherever they relaxed to. No dispersion correction was added, which would lower a molecule's energy in the film. Its turning and rattling are treated as harmonic vibrations, which is crude in a wide void. A formation energy counts from the free molecule at rest. The edges are from a 2×2×2 mesh through Γ. Electrons that spread over more than a quarter of the atoms are the band's, and give no value. Atoms' charges and spins, lengths and harmonic wavenumbers are r²SCAN's, the last with all but the defect's own atoms held. A free energy adds the ideal gases, those atoms' modes and an O₂'s spin states, less the chosen O's three modes for each O of the film that those atoms include or replace, and no other change in the film's vibrations or edges. To see whether the glass itself had relaxed, each of r²SCAN's forms was undone and relaxed, which can miss a gain. A form one hop away wasn't, and may include one. It's the end of a hop that was recorded, and others may end lower. In, Ga and Zn count as bonded to O, F or N within 2.65, 2.35 and 2.5 Å, and to Cl within 0.35 more. Two anions are bonded within 2.1 Å, or 2.3 with Cl. A metal's count of O leaves out an added O₂. Its bond to O is broken or made if it passes that length by 0.15 Å on both sides. Coordinates are in Å from the middle of the defect's anions, or from the O that has most of a lone hole, as are a form's distances to the chosen site and to other forms. The film's change leaves out any atom that is added or taken out, with its bonds.", "film's_making": "The film is modelled by 7 cubic, periodic and stoichiometric cells of 153 atoms, with no surface and no hydrogen of their own. A learned potential cooled each from a melt, at 30 K/ps from 1,900 to 700 K, at no pressure. Most compositions were cooled more slowly, but those like this one then tend to crystallise. 3 more of this film's cells were dropped for beginning to crystallise. r²SCAN relaxed the cells to zero pressure, though a cube keeps a shear stress of about 1 GPa, and aged them: it put a vacancy (neutral, and +2) or a proton at each O, or a hydride beside each metal atom, relaxed, undid that and relaxed again, and kept any form that was over 0.04 eV lower with no O–O or metal–metal bond. A wider search can still find lower ones. A sputtered or ALD film isn't made so, and its structure may differ.", "known_errors": "At 30 sites of ten such defects in three compositions, r²SCAN's search was repeated with up to twice the starts and other random shakes. Of their 55 forms, 51 kept their energy within 0.05 eV. The other four differed by 0.3 to 0.5 eV (20 to 35% of r²SCAN's mean gap), two each way, so a search can miss a lower form. In cells four times as large, relaxed again in r²SCAN at the lower cutoff and with no new search, 55 formation energies moved by 0.13 eV, and 39 levels by 0.12 (root mean squares; both about 9% of that gap). Those of charged added O, of two holes and of two trapped electrons moved by up to 0.5. At the same structures, 16 r²SCAN levels differed in VASP by 0.04 eV, and 47 formation energies by 0.08 (root mean squares; 3 and 6% of that gap).", "lab_check": "No energy or level of this defect in an amorphous film was compared with a measurement, so those and their trends with composition are unchecked.", "cell": {"atoms": "In18 Zn54 O81", "side_Å": 12.39, "film's_density_g/cm³": 6.03}, "site": "cell 3, site 72, an O that was chosen beside its cell's widest void", "cell's_gap_eV": {"r²SCAN": 0.96, "HSE06": 2.08, "DD-PBE0": 2.78, "HISS": 2.95, "HSE06, relaxed": 2.13}, "charges": [{"charge": "0", "starting_structures": "27", "it_is": "an N₂ molecule", "bonds": ["N–N at 1.099 Å"], "its_anions": [{"atom": "N", "its_metals_(and_how_many_O_each_has)": "none", "Bader_charge_e": -0.05}, {"atom": "N", "its_metals_(and_how_many_O_each_has)": "none", "Bader_charge_e": -0.07}], "from_the_chosen_site_Å": 3.26, "film's_change": {"furthest_move": "O by 1.39 Å", "move_over_0.5_Å": "1 O", "bonds_made": "1 Zn–O"}, "atoms_within_3.5_Å_xyz": "N -0.36 -0.22 -0.35; N 0.36 0.22 0.35; O -0.87 2.40 0.14; In 1.17 -2.39 0.43; Zn -2.03 1.18 1.39; O 2.66 -1.01 -0.01; Zn -1.22 2.03 -1.73; O 0.54 -2.32 -1.76; O -0.58 -2.50 1.60; O -0.89 0.65 2.90; Zn 2.85 0.64 -1.19; O -3.03 -0.44 0.90; Zn 0.95 3.12 0.22; O -1.64 0.38 -2.81; Zn 2.76 -0.31 1.84; O 1.83 0.44 -2.83; In -1.36 -1.81 -2.60; O 2.61 2.31 -0.19", "its_own_atoms'_wavenumbers_cm⁻¹": [2331, 283, 248, 150, 143, 99], "formation_energy_eV": {"r²SCAN": 1.53, "HSE06": 1.99, "DD-PBE0": 1.97, "HISS": 1.94, "HSE06, relaxed": 1.99}, "to_add_for_a_free_energy_eV": {"against": "1 bar of N₂", "100 °C": 0.58}}], "note_on_the_runs": "A run of rough relaxations has up to four, with the time of all and the steps of the longest.", "run_times": ["rough r²SCAN relaxations of a search, in our DFT code, 8 runs (153 to 155 atoms): 264 to 1,323 s each on 4 vCPUs (AMD EPYC, Intel Xeon).", "relaxations with a learned potential, and not DFT (155 atoms): 6 s on one shared H100.", "r²SCAN relaxation and single point, in our DFT code (155 atoms): 787 s on 8 vCPUs (Intel Xeon).", "single points in HSE06, DD-PBE0, HISS, with the search for lower states, in our DFT code (155 atoms): 49 s on one H100.", "HSE06 relaxation and single point, in our DFT code (155 atoms): 36 s on one H100.", "r²SCAN force constants by finite differences, in our DFT code, 2 runs (153 to 155 atoms): 144 to 626 s each on 8 vCPUs (AMD EPYC, Intel Xeon).", "the molecule N₂ in each method, with its modes, in our DFT code (2 atoms): 166 s on 8 vCPUs (AMD EPYC).", "rough r²SCAN relaxations of a search, in our DFT code (153 atoms): 44 s on 8 vCPUs (AMD EPYC).", "r²SCAN relaxation and single point, in our DFT code (153 atoms): 11 s on one H200.", "single points in HSE06, DD-PBE0, HISS, with the search for lower states, in our DFT code (153 atoms): 33 s on one H200.", "HSE06 relaxation and single point, in our DFT code (153 atoms): 17 s on one H200.", "single points in r²SCAN, HSE06, DD-PBE0, HISS, with the search for lower states, in our DFT code (153 atoms): 92 s on one H200.", "single points in HSE06, with the search for lower states, in our DFT code (153 atoms): 29 s on one H200."]}